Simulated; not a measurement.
{"material": "amorphous Sb₂₃Se₇₇", "family": "chalcogenide glasses", "design": {"Ge": 0, "As": 0, "Sb": 23, "Si": 0, "Ga": 0, "chalcogens": {"Se": 100}}, "nominal_atomic_percent": {"Sb": 23, "Se": 77.0}, "method": "One small cell of this glass. Two learned potentials were used, both NEPs fitted to r²SCAN-D3. The second is the first, fitted further with 1,739 structures of Sb with S, Se or Te. The second quenched this cell from the melt, at the density of its own larger glasses. The first's quench, which is also among the runs, only gave the glass's own record its density. r²SCAN-D3 in the DFT code relaxed the atoms without spin, with the volume held, and HSE06 was run on the result. A gap lies between a cell's highest filled and lowest empty levels at Γ. The gap without tail states leaves about four orbitals per hundred atoms out of each band. The formation energy is from the elements' crystals, with no correction. The quench is many orders of magnitude faster than any real melt's, and the glass has no hydrogen or pores, so a deposited film may be denser or lighter. This composition may crystallise or unmix when it is really melted. The potentials' structures are approximate, which can leave the gaps a little too narrow, and the second's haven't been compared with measurements. No glass with Sb and without Ge was compared with measurements.", "check_against_measurements": "None of these values has been checked against measurements.", "atoms_in_the_cell": {"Sb": 18, "Se": 60}, "shows_crystalline_order": false, "formation_energy_ev_per_atom": -0.058, "r2scan_gap_ev": null, "r2scan_gap_without_tail_states_ev": 1.424, "hse06_gap_ev": null, "hse06_gap_without_tail_states_ev": 1.903, "relaxation": {"converged": true, "largest_force_left_ev_per_angstrom": 0.037}, "structure_from_the_learned_potential": {"cubic_cell_side_angstrom": 13.458, "positions_angstrom": {"Sb": [[0.984, 6.589, 8.483], [12.464, 2.182, 1.636], [10.448, 6.773, 7.755], [2.324, 4.09, 12.075], [11.612, 5.802, 11.499], [12.572, 11.874, 7.501], [8.147, 4.335, 11.496], [4.765, 10.667, 1.972], [8.914, 12.303, 8.185], [13.216, 10.757, 12.285], [11.046, 0.28, 10.769], [3.475, 9.957, 10.728], [0.873, 4.891, 3.792], [4.276, 10.923, 6.72], [7.719, 9.54, 13.37], [13.136, 2.603, 7.652], [9.681, 5.748, 1.927], [4.944, 6.478, 11.188]], "Se": [[10.081, 12.176, 12.671], [5.734, 12.827, 12.25], [0.421, 8.046, 1.171], [11.426, 2.656, 12.678], [1.448, 8.881, 6.965], [8.658, 0.804, 9.83], [1.769, 11.745, 3.71], [3.974, 7.894, 9.202], [0.955, 0.61, 0.839], [6.298, 5.395, 7.728], [2.43, 12.595, 5.781], [7.975, 3.758, 7.39], [11.919, 8.204, 13.394], [11.778, 7.779, 9.771], [4.12, 0.929, 12.977], [8.025, 11.183, 3.937], [10.175, 4.284, 9.822], [10.503, 4.843, 4.359], [10.652, 13.388, 6.578], [3.29, 5.592, 3.065], [2.27, 2.997, 7.667], [9.169, 2.809, 13.385], [6.11, 4.398, 0.972], [10.772, 9.077, 6.347], [9.591, 2.689, 4.356], [11.797, 11.163, 2.076], [6.236, 9.646, 3.891], [2.618, 5.149, 6.879], [0.067, 4.567, 1.321], [0.533, 13.387, 12.107], [0.353, 0.315, 8.797], [6.591, 2.239, 1.785], [2.729, 6.598, 12.566], [0.943, 9.923, 10.105], [7.14, 5.787, 2.562], [10.467, 12.98, 1.397], [7.211, 10.174, 10.872], [0.33, 4.344, 10.371], [11.528, 8.227, 4.302], [1.287, 8.272, 4.718], [10.996, 11.2, 9.582], [4.334, 4.072, 10.4], [6.793, 12.038, 0.808], [9.56, 8.135, 3.02], [4.168, 11.861, 9.112], [7.2, 8.989, 7.501], [13.03, 1.772, 5.123], [6.878, 13.166, 4.422], [7.008, 7.022, 6.179], [3.533, 7.645, 4.18], [12.877, 12.026, 3.975], [5.281, 8.711, 0.346], [12.62, 5.66, 6.822], [7.441, 3.016, 5.244], [8.979, 6.601, 12.469], [7.899, 8.251, 9.622], [1.625, 9.963, 0.508], [6.074, 12.929, 6.627], [1.575, 2.374, 4.036], [4.444, 1.294, 1.815]]}}, "structure_relaxed_by_dft": {"cubic_cell_side_angstrom": 13.458, "positions_angstrom": {"Sb": [[1.176, 6.545, 8.335], [12.499, 2.352, 1.74], [10.54, 6.6, 7.818], [2.155, 3.959, 12.249], [11.862, 5.647, 11.439], [12.549, 11.69, 7.73], [8.089, 4.497, 11.586], [4.902, 10.703, 1.599], [8.804, 12.225, 8.491], [13.344, 10.885, 12.093], [11.201, 0.47, 10.974], [3.559, 10.075, 10.732], [0.92, 4.909, 3.786], [4.4, 11.016, 6.661], [7.881, 9.059, 13.404], [13.021, 2.342, 7.681], [9.65, 5.569, 2.201], [4.726, 6.378, 11.501]], "Se": [[10.123, 12.474, 12.97], [6.187, 13.308, 12.48], [13.439, 8.731, 1.309], [11.31, 2.673, 12.769], [1.998, 8.564, 6.691], [8.495, 0.774, 9.941], [2.153, 12.169, 3.578], [4.154, 7.919, 9.443], [0.772, 0.658, 0.754], [5.583, 6.067, 6.577], [2.723, 12.837, 5.736], [6.534, 4.057, 7.285], [12.043, 8.589, 12.863], [11.894, 7.664, 9.751], [3.97, 0.137, 12.85], [8.08, 11.022, 4.029], [10.131, 4.239, 9.996], [10.083, 4.967, 4.739], [10.569, 13.061, 6.688], [3.452, 4.997, 3.241], [2.136, 2.709, 7.583], [9.068, 2.913, 13.457], [6.17, 4.461, 0.781], [10.697, 8.895, 6.421], [9.159, 2.807, 4.874], [12.089, 11.28, 2.117], [6.124, 9.743, 3.727], [2.536, 4.865, 6.743], [13.395, 4.812, 1.298], [0.496, 0.482, 11.851], [0.56, 0.13, 8.737], [6.054, 2.203, 1.727], [2.499, 6.443, 12.837], [1.087, 10.045, 9.933], [7.035, 5.716, 2.534], [10.513, 13.261, 1.67], [7.632, 10.066, 10.991], [0.342, 4.257, 10.316], [11.621, 8.092, 4.437], [1.665, 8.196, 4.372], [11.158, 11.267, 9.956], [4.187, 4.01, 10.59], [7.074, 11.958, 0.857], [9.972, 8.142, 2.758], [4.338, 11.94, 9.072], [7.187, 9.19, 7.745], [12.669, 1.629, 5.164], [7.232, 13.145, 4.546], [7.442, 7.506, 6.187], [3.529, 7.391, 3.237], [13.314, 11.391, 4.038], [5.362, 8.487, 0.268], [12.724, 5.572, 6.823], [6.844, 3.046, 5.176], [9.009, 6.731, 12.635], [8.046, 8.095, 9.738], [1.797, 9.926, 0.339], [6.419, 12.907, 6.746], [1.162, 2.277, 3.968], [3.887, 1.576, 1.46]]}}, "notes_on_the_results": {"why_null": "Values of r2scan_gap_ev and hse06_gap_ev that aren't known to be sound are left out."}, "run_times": ["the first learned potential's quench at 0.5 K/ps in LAMMPS, 4 melts to a run, 4 runs (400 atoms): 6,421 to 6,570 s each on 4 vCPUs (AMD EPYC).", "the second learned potential's quench at 0.5 K/ps in LAMMPS, 16 melts to a run: 4,441 s on 16 vCPUs (Intel Xeon).", "the second learned potential's quench of small cells in LAMMPS, 6 cells to a run: 155 s on 8 vCPUs (AMD EPYC).", "r²SCAN-D3 relaxation of the atoms in the DFT code, 6 cells to a run: 281 s on 16 vCPUs (AMD EPYC).", "HSE06 single point, 6 cells to a run: 548 s on 16 vCPUs (Intel Xeon).", "r²SCAN-D3 single point, 6 cells to a run: 82 s on 16 vCPUs (Intel Xeon)."]}